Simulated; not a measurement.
{"formula": "Mg3Cu13", "space_group": "P4mm", "property": "plasma frequency and Fermi velocity", "method": {"name": "r²SCAN", "program": "The DFT code and BoltzTraP2 26.3.1", "known_error": "In our tests on 28 metals, its plasma frequencies missed the measured ones by 13% in the median and were mostly too high, most of all in the magnets Fe and FeSn, at 1.7 and 2.6 times the measured."}, "notes": ["BoltzTraP2 interpolated the bands from 1710 irreducible k-points. The sums over the Fermi surface are at 300 K, without spin–orbit coupling. The plasma frequency is Drude's, unscreened. All electrons are taken to have one mean free path λ, which isn't calculated. Correlations that make electrons heavier are left out."], "values": {"plasma_frequency_eV": 6.67, "rms_fermi_velocity_1e5_m_per_s": 9.12, "resistivity_times_mean_free_path_1e-16_ohm_m2": 10.5, "lowest_plasma_frequency_eV": 5.54, "highest_plasma_frequency_eV": 7.16, "resistivity_times_mean_free_path_along_best_axis_1e-16_ohm_m2": 9.33, "resistivity_times_mean_free_path_along_worst_axis_1e-16_ohm_m2": 14.1}, "structure": {"cell": {"a": 3.68, "c": 14.801}, "sites": [["Mg", "1a", 0, 0, 0], ["Mg", "1a", 0, 0, 0.2584], ["Mg", "1b", 0.5, 0.5, 0.5133], ["Cu", "1a", 0, 0, 0.5142], ["Cu", "1a", 0, 0, 0.7562], ["Cu", "1b", 0.5, 0.5, 0.0023], ["Cu", "1b", 0.5, 0.5, 0.2548], ["Cu", "1b", 0.5, 0.5, 0.7584], ["Cu", "2c", 0.5, 0, 0.1289], ["Cu", "2c", 0.5, 0, 0.3854], ["Cu", "2c", 0.5, 0, 0.6414], ["Cu", "2c", 0.5, 0, 0.8732]], "relaxed_in": "r²SCAN", "starting_structure": "a guess, made by putting other elements into another crystal's structure, and relaxing or resizing it with learned potentials"}, "ground_state": {"method": "r²SCAN", "program": "dft", "energy_above_hull_meV_per_atom": 49, "magnetic_order": "none"}, "notes_on_the_results": {"notes": ["The plasma frequency is 7.16 eV in the ab plane and 5.54 along c, with a root mean square of 6.67. On their own k-mesh, these sums have 0.26 states per eV and atom at the Fermi level.", "The resistivity times λ is 9.33 × 10⁻¹⁶ Ω m² in the ab plane and 14.1 along c, with a harmonic mean of 10.5."]}, "run_times": {"this_property": ["r²SCAN single point with band energies, 13 runs (16 atoms, 256 k-points): from 27 s (bands at 110 k-points) to 2.1 min (bands at 320 k-points) on 16 vCPUs, summing to 16 min.", "BoltzTraP2, band interpolation and Boltzmann transport, 5 runs (16 atoms, 11 bands): from 14 s (110 irreducible k-points) to 41 s (1,710 irreducible k-points) on 4 vCPUs (AMD EPYC), summing to 1.9 min.", "Together these used 4.3 vCPU-hours."]}}